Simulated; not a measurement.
{"series": "Clusters of 4 atoms on bare TiN(100)", "what_changes": "the metal", "about": "These values are gathered from the members' own records, and the series may have further members that aren't given here. A pair of members is compared in the methods that have both. The methods disagree on it if two put it in opposite orders, each by more than any stated margin, and it's otherwise too close to tell if one is within that margin. Signs are counted likewise. A percentage is null where the mean size is within the margin. Agreement between methods doesn't show that they're right.", "quantities": [{"quantity": "heaped less flat, for the whole cluster (positive if flat is lower), in eV", "methods_and_checks": ["Slab DFT in our DFT code, on the lowest flat and heaped clusters that a search with learned potentials and DFT found. Each semilocal method relaxed those, and any hybrid's or VASP's values are single points. A positive binding is a gain. One that breaks or much stretches a bond of the slab counts as reacted, and is used only where no other was found, or where most clusters react. A cluster is heaped if an atom sits on top of others, or stands over 1.2 Å above one and clearly further from the slab, so an upright one counts. Any other is called flat, and can be tilted, puckered or even three-dimensional. Either may be a saddle. This method missed our own marks against measurements. In r²SCAN+rVV10, dimers' binding on metals had a median error of 47% (0.09 eV; always guessing the measured median gives 34%), too strong in 6 of 14, with the right sign in 10 of 11 changes over 0.1 eV. Lone atoms' binding, nearly all on metals, had a median error of 26% (0.53 eV; always guessing the measured median gives 15%), too strong in 21 of 26, with the right sign in 48 of 62 changes over 0.1 eV. Whether the flat cluster of six is the lower gave the observed wetting in 50 of 59 pairs, and wrongly said 'wets' in 9 and 'does not wet' in 0, while guessing that metals alone are wetted gets 50. No nitride, silica or passivated face was among these. The search can miss a form's lowest cluster, and the slab, its mesh or a sheet's cell can be too small. A search of twice the effort from another seed, on 25 random pairs whose surface mostly stays intact, ended over 0.1 eV lower for 8 of 129 structures and as much higher for 1 (by at most 1.2 eV, or 11% of that one's binding against free atoms). It found 6 forms that the first hadn't, and missed 3. With a denser mesh (and a metal one layer thicker) or a wider sheet, the binding per atom of 12 clusters of four against free atoms moved by at most 0.09 eV (2%). Heaped less flat moved by at most 0.11 eV (10% of its mean size), but for one case whose new search missed the lowest heap, by 2.0 eV."], "members": [{"member": "Ag", "note": "Its own record lists doubts.", "r²SCAN+rVV10": 0.73, "RPBE": 0.25, "PBEsol": 0.57}, {"member": "Al", "r²SCAN+rVV10": 1.58, "RPBE": 1.16, "PBEsol": 1.54}, {"member": "Au", "note": "Its own record lists doubts.", "r²SCAN+rVV10": 1.01, "RPBE": 1.27, "PBEsol": 0.72}, {"member": "Co", "r²SCAN+rVV10": 0.06, "RPBE": -0.03}, {"member": "Cu", "r²SCAN+rVV10": -0.04, "RPBE": 0.04, "PBEsol": -0.12}, {"member": "Fe", "r²SCAN+rVV10": 1.33, "RPBE": 0.53}, {"member": "Ir", "r²SCAN+rVV10": -0.96, "RPBE": -1.13, "PBEsol": -0.85}, {"member": "Mn", "r²SCAN+rVV10": 0.57, "RPBE": 0.04}, {"member": "Mo", "r²SCAN+rVV10": 2.38, "RPBE": 1.89}, {"member": "Ni", "r²SCAN+rVV10": 0.19, "RPBE": -0.12}, {"member": "Pd", "note": "Its own record lists doubts.", "r²SCAN+rVV10": -0.26, "RPBE": -0.38, "PBEsol": -0.47}, {"member": "Pt", "note": "Its own record lists doubts.", "r²SCAN+rVV10": -0.41, "RPBE": -0.28, "PBEsol": -0.9}, {"member": "Rh", "r²SCAN+rVV10": -0.08, "RPBE": -0.33, "PBEsol": -0.15}, {"member": "Ru", "r²SCAN+rVV10": 0.23, "RPBE": 0.14, "PBEsol": 0.7}, {"member": "Sb", "r²SCAN+rVV10": 0.75, "RPBE": 0.55, "PBEsol": 0.44}, {"member": "Sn", "note": "Its own record lists doubts.", "r²SCAN+rVV10": 0.83, "RPBE": 0.21, "PBEsol": 1.04}, {"member": "Ta", "note": "Its own record lists doubts.", "r²SCAN+rVV10": 2.7, "RPBE": 2.25, "PBEsol": 3.04}, {"member": "Ti", "note": "Its own record lists doubts.", "r²SCAN+rVV10": 2.3, "RPBE": 2.02, "PBEsol": 2.69}, {"member": "W", "note": "Its own record lists doubts.", "r²SCAN+rVV10": 2.22, "RPBE": 1.65, "PBEsol": 2.36}, {"member": "Zn", "note": "Its own record lists doubts.", "r²SCAN+rVV10": 0.49, "RPBE": -0.27, "PBEsol": 0.35}], "agreement": {"margin": 0.05, "RPBE against r²SCAN+rVV10": {"on_each_member's_sign": {"agree": 15, "disagree": 2, "too_close_to_tell": 3}, "on_each_pair's_order": {"agree": 168, "disagree": 13, "too_close_to_tell": 9}, "mean_difference": -0.308, "mean_absolute_difference_as_percent_of_the_mean_size": 37.1, "mean_absolute_difference_in_changes_between_members_as_percent_of_their_mean_size": 28.6}, "PBEsol against r²SCAN+rVV10": {"on_each_member's_sign": {"agree": 14, "disagree": 0, "too_close_to_tell": 1}, "on_each_pair's_order": {"agree": 97, "disagree": 4, "too_close_to_tell": 4}, "mean_difference": -0.00867, "mean_absolute_difference_as_percent_of_the_mean_size": 23.6, "mean_absolute_difference_in_changes_between_members_as_percent_of_their_mean_size": 26.2}}}, {"quantity": "binding per atom, against lone adatoms, in eV", "methods_and_checks": ["Slab DFT in our DFT code, on the lowest flat and heaped clusters that a search with learned potentials and DFT found. Each semilocal method relaxed those, and any hybrid's or VASP's values are single points. A positive binding is a gain. One that breaks or much stretches a bond of the slab counts as reacted, and is used only where no other was found, or where most clusters react. A cluster is heaped if an atom sits on top of others, or stands over 1.2 Å above one and clearly further from the slab, so an upright one counts. Any other is called flat, and can be tilted, puckered or even three-dimensional. Either may be a saddle. This method missed our own marks against measurements. In r²SCAN+rVV10, dimers' binding on metals had a median error of 47% (0.09 eV; always guessing the measured median gives 34%), too strong in 6 of 14, with the right sign in 10 of 11 changes over 0.1 eV. Lone atoms' binding, nearly all on metals, had a median error of 26% (0.53 eV; always guessing the measured median gives 15%), too strong in 21 of 26, with the right sign in 48 of 62 changes over 0.1 eV. Whether the flat cluster of six is the lower gave the observed wetting in 50 of 59 pairs, and wrongly said 'wets' in 9 and 'does not wet' in 0, while guessing that metals alone are wetted gets 50. No nitride, silica or passivated face was among these. The search can miss a form's lowest cluster, and the slab, its mesh or a sheet's cell can be too small. A search of twice the effort from another seed, on 25 random pairs whose surface mostly stays intact, ended over 0.1 eV lower for 8 of 129 structures and as much higher for 1 (by at most 1.2 eV, or 11% of that one's binding against free atoms). It found 6 forms that the first hadn't, and missed 3. With a denser mesh (and a metal one layer thicker) or a wider sheet, the binding per atom of 12 clusters of four against free atoms moved by at most 0.09 eV (2%). Heaped less flat moved by at most 0.11 eV (10% of its mean size), but for one case whose new search missed the lowest heap, by 2.0 eV."], "members": [{"member": "Ag", "note": "Its own record lists doubts.", "r²SCAN+rVV10": 0.55, "RPBE": 0.32, "PBEsol": 0.58}, {"member": "Al", "r²SCAN+rVV10": 0.6, "RPBE": 0.6, "PBEsol": 0.66}, {"member": "Au", "note": "Its own record lists doubts.", "r²SCAN+rVV10": 0.24, "RPBE": 0.09, "PBEsol": 0.32}, {"member": "Co", "r²SCAN+rVV10": 0.96, "RPBE": 0.98}, {"member": "Cu", "r²SCAN+rVV10": 0.88, "RPBE": 0.65, "PBEsol": 0.89}, {"member": "Fe", "r²SCAN+rVV10": 0.81, "RPBE": 0.95}, {"member": "In", "note": "Its own record lists doubts.", "r²SCAN+rVV10": 0.63, "RPBE": 0.56, "PBEsol": 0.65}, {"member": "Ir", "r²SCAN+rVV10": 1.08, "RPBE": 1.01, "PBEsol": 1.16}, {"member": "Mg", "note": "Its own record lists doubts.", "r²SCAN+rVV10": 0.62, "RPBE": 0.54, "PBEsol": 0.61}, {"member": "Mn", "r²SCAN+rVV10": 0.86, "RPBE": 0.86, "PBEsol": 1.18}, {"member": "Mo", "r²SCAN+rVV10": 1.96, "RPBE": 2.01, "PBEsol": 2.25}, {"member": "Nb", "note": "Its own record lists doubts.", "r²SCAN+rVV10": 2.03, "RPBE": 2.03, "PBEsol": 2.24}, {"member": "Ni", "r²SCAN+rVV10": 0.89, "RPBE": 0.83}, {"member": "Pd", "note": "Its own record lists doubts.", "r²SCAN+rVV10": 0.65, "RPBE": 0.55, "PBEsol": 0.69}, {"member": "Pt", "note": "Its own record lists doubts.", "r²SCAN+rVV10": 0.71, "RPBE": 0.53, "PBEsol": 0.95}, {"member": "Rh", "r²SCAN+rVV10": 0.58, "RPBE": 0.52, "PBEsol": 0.64}, {"member": "Ru", "r²SCAN+rVV10": 0.93, "RPBE": 0.86, "PBEsol": 1.09}, {"member": "Sb", "r²SCAN+rVV10": 0.25, "RPBE": 0.46, "PBEsol": 0.24}, {"member": "Sn", "note": "Its own record lists doubts.", "r²SCAN+rVV10": 0.2, "RPBE": 0.32, "PBEsol": 0.34}, {"member": "Ta", "note": "Its own record lists doubts.", "r²SCAN+rVV10": 2.19, "RPBE": 2.14, "PBEsol": 2.35}, {"member": "Ti", "note": "Its own record lists doubts.", "r²SCAN+rVV10": 1.24, "RPBE": 1.3, "PBEsol": 1.45}, {"member": "W", "note": "Its own record lists doubts.", "r²SCAN+rVV10": 2.42, "RPBE": 2.34, "PBEsol": 2.56}, {"member": "Zn", "note": "Its own record lists doubts.", "r²SCAN+rVV10": 0.54, "PBEsol": 0.52}], "agreement": {"margin": 0.04, "RPBE against r²SCAN+rVV10": {"on_each_member's_sign": {"agree": 22, "disagree": 0}, "on_each_pair's_order": {"agree": 198, "disagree": 7, "too_close_to_tell": 26}, "mean_difference": -0.0377, "mean_absolute_difference_as_percent_of_the_mean_size": 9.5, "mean_absolute_difference_in_changes_between_members_as_percent_of_their_mean_size": 18.7}, "PBEsol against r²SCAN+rVV10": {"on_each_member's_sign": {"agree": 20, "disagree": 0}, "on_each_pair's_order": {"agree": 169, "disagree": 3, "too_close_to_tell": 18}, "mean_difference": 0.111, "mean_absolute_difference_as_percent_of_the_mean_size": 12.0, "mean_absolute_difference_in_changes_between_members_as_percent_of_their_mean_size": 16.5}}}, {"quantity": "energy per atom over the bulk metal, in eV", "methods_and_checks": ["Slab DFT in our DFT code, on the lowest flat and heaped clusters that a search with learned potentials and DFT found. Each semilocal method relaxed those, and any hybrid's or VASP's values are single points. A positive binding is a gain. One that breaks or much stretches a bond of the slab counts as reacted, and is used only where no other was found, or where most clusters react. A cluster is heaped if an atom sits on top of others, or stands over 1.2 Å above one and clearly further from the slab, so an upright one counts. Any other is called flat, and can be tilted, puckered or even three-dimensional. Either may be a saddle. This method missed our own marks against measurements. In r²SCAN+rVV10, dimers' binding on metals had a median error of 47% (0.09 eV; always guessing the measured median gives 34%), too strong in 6 of 14, with the right sign in 10 of 11 changes over 0.1 eV. Lone atoms' binding, nearly all on metals, had a median error of 26% (0.53 eV; always guessing the measured median gives 15%), too strong in 21 of 26, with the right sign in 48 of 62 changes over 0.1 eV. Whether the flat cluster of six is the lower gave the observed wetting in 50 of 59 pairs, and wrongly said 'wets' in 9 and 'does not wet' in 0, while guessing that metals alone are wetted gets 50. No nitride, silica or passivated face was among these. The search can miss a form's lowest cluster, and the slab, its mesh or a sheet's cell can be too small. A search of twice the effort from another seed, on 25 random pairs whose surface mostly stays intact, ended over 0.1 eV lower for 8 of 129 structures and as much higher for 1 (by at most 1.2 eV, or 11% of that one's binding against free atoms). It found 6 forms that the first hadn't, and missed 3. With a denser mesh (and a metal one layer thicker) or a wider sheet, the binding per atom of 12 clusters of four against free atoms moved by at most 0.09 eV (2%). Heaped less flat moved by at most 0.11 eV (10% of its mean size), but for one case whose new search missed the lowest heap, by 2.0 eV."], "members": [{"member": "Ag", "note": "Its own record lists doubts.", "r²SCAN+rVV10": 1.05, "RPBE": 0.74, "PBEsol": 1.04}, {"member": "Al", "r²SCAN+rVV10": 0.29, "RPBE": 0.46, "PBEsol": 0.35}, {"member": "Au", "note": "Its own record lists doubts.", "r²SCAN+rVV10": 0.74, "RPBE": 0.3, "PBEsol": 0.83}, {"member": "Co", "r²SCAN+rVV10": 1.61, "RPBE": 1.51}, {"member": "Cu", "r²SCAN+rVV10": 1.3, "RPBE": 1.09, "PBEsol": 1.26}, {"member": "Fe", "r²SCAN+rVV10": 1.49, "RPBE": 1.47}, {"member": "Ir", "r²SCAN+rVV10": 1.83, "RPBE": 1.61, "PBEsol": 1.92}, {"member": "Mg", "note": "Its own record lists doubts.", "r²SCAN+rVV10": 0.36, "RPBE": 0.55, "PBEsol": 0.38}, {"member": "Mo", "r²SCAN+rVV10": 2.03, "RPBE": 1.95, "PBEsol": 1.97}, {"member": "Nb", "note": "Its own record lists doubts.", "r²SCAN+rVV10": 1.5, "RPBE": 1.51, "PBEsol": 1.49}, {"member": "Ni", "r²SCAN+rVV10": 1.29, "RPBE": 1.11}, {"member": "Pd", "note": "Its own record lists doubts.", "r²SCAN+rVV10": 0.96, "RPBE": 0.69, "PBEsol": 0.93}, {"member": "Pt", "note": "Its own record lists doubts.", "r²SCAN+rVV10": 1.11, "RPBE": 0.86, "PBEsol": 1.14}, {"member": "Rh", "r²SCAN+rVV10": 1.44, "RPBE": 1.24, "PBEsol": 1.51}, {"member": "Ru", "r²SCAN+rVV10": 2.1, "RPBE": 1.97, "PBEsol": 2.12}, {"member": "Ta", "note": "Its own record lists doubts.", "r²SCAN+rVV10": 1.93, "RPBE": 1.91, "PBEsol": 1.85}, {"member": "Ti", "note": "Its own record lists doubts.", "r²SCAN+rVV10": 0.93, "RPBE": 1.05, "PBEsol": 0.93}, {"member": "W", "note": "Its own record lists doubts.", "r²SCAN+rVV10": 2.66, "RPBE": 2.54, "PBEsol": 2.54}, {"member": "Zn", "note": "Its own record lists doubts.", "r²SCAN+rVV10": 0.73, "RPBE": 0.59, "PBEsol": 0.75}], "agreement": {"margin": 0.04, "RPBE against r²SCAN+rVV10": {"on_each_member's_sign": {"agree": 19, "disagree": 0}, "on_each_pair's_order": {"agree": 157, "disagree": 4, "too_close_to_tell": 10}, "mean_difference": -0.116, "mean_absolute_difference_as_percent_of_the_mean_size": 12.5, "mean_absolute_difference_in_changes_between_members_as_percent_of_their_mean_size": 26.5}, "PBEsol against r²SCAN+rVV10": {"on_each_member's_sign": {"agree": 16, "disagree": 0}, "on_each_pair's_order": {"agree": 115, "disagree": 1, "too_close_to_tell": 4}, "mean_difference": 0.00312, "mean_absolute_difference_as_percent_of_the_mean_size": 3.6, "mean_absolute_difference_in_changes_between_members_as_percent_of_their_mean_size": 8.9}}}]}